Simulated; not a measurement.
{"formula": "CmBr2Cl", "space_group": "Pm", "property": "Bader charges", "method": {"name": "r²SCAN+rVV10, with Bader's analysis of the density", "program": "our DFT code", "known_error": "In our tests on over 100 crystals, our DFT code's and VASP's mean charges of an element differed by 0.01 e in the median, and by about 0.3 e at most, in perchlorates, where our DFT code's match a calculation with all the electrons."}, "notes": ["A Bader charge is not an oxidation state: in a salt it's usually smaller, and in an alloy it also counts how the atoms share the space.", "Our own script averages the atoms' charges, and gives any maximum of the density on a bond between two like atoms of a non-metal or metalloid to those atoms.", "The values leave out spin–orbit coupling.", "The remaining notes are on the crystal's structure and ground state.", "Nearly all the compounds of Cm from which the hull is built are copies of like elements' compounds, so a missing competing phase is likelier than usual.", "The gap of a halide in r²SCAN+rVV10 is typically 25 to 35% too narrow, by our tests.", "With spin–orbit coupling a gap in r²SCAN+rVV10 is usually too narrow, so it needn't be nearer the real one than the gap without.", "r²SCAN+rVV10 can choose the wrong magnetic order, or give one to a crystal that really has none."], "values": {"mean_charges_e": {"Cm": 2.0, "Br": -0.64, "Cl": -0.71}, "mean_basin_volumes_Å3": {"Cm": 18.9, "Br": 31.4, "Cl": 25.9}}, "structure": {"cell": {"a": 7.605, "b": 4.245, "c": 7.787, "beta": 118.64}, "sites": [["Cm", "1a", 0, 0, 0], ["Cm", "1b", 0.338, 0.5, 0.6687], ["Br", "1a", 0.0417, 0, 0.6302], ["Br", "1a", 0.3875, 0, 0.4218], ["Br", "1a", 0.5721, 0, 0.9566], ["Br", "1b", 0.9665, 0.5, 0.2539], ["Cl", "1b", 0.2579, 0.5, 0.0193], ["Cl", "1b", 0.7582, 0.5, 0.7466]], "relaxed_in": "r²SCAN+rVV10", "starting_structure": "a guess, made by putting other elements into another crystal's structure, with its cell estimated from like compounds, by learned potentials and a fit to DFT's volumes"}, "ground_state": {"method": "r²SCAN+rVV10", "program": "our DFT code", "energy_above_hull_meV_per_atom": 10, "magnetic_order": "antiferromagnetic"}, "notes_on_the_results": {"notes": ["The basins leave out 3% of the cell, where the density is under 0.001 electrons per bohr³."]}, "run_times": {"this_property": ["Our DFT code, r²SCAN+rVV10 single point with Bader charges (16 atoms, 90 k-points, spin-polarised): 78 s on 16 vCPUs (Intel Xeon)."]}}